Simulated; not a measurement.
{"formula": "Sr6Au5P", "space_group": "Immm", "property": "plasma frequency and Fermi velocity", "method": {"name": "r²SCAN", "program": "The DFT code and BoltzTraP2 26.3.1", "known_error": "In our tests on 28 metals, its plasma frequencies missed the measured ones by 13% in the median and were mostly too high, most of all in the magnets Fe and FeSn, at 1.7 and 2.6 times the measured."}, "notes": ["BoltzTraP2 interpolated the bands from 766 irreducible k-points. The sums over the Fermi surface are at 300 K, without spin–orbit coupling. The plasma frequency is Drude's, unscreened. All electrons are taken to have one mean free path λ, which isn't calculated. Correlations that make electrons heavier are left out."], "values": {"plasma_frequency_eV": 3.06, "rms_fermi_velocity_1e5_m_per_s": 4.53, "resistivity_times_mean_free_path_1e-16_ohm_m2": 25.6, "lowest_plasma_frequency_eV": 2.4, "highest_plasma_frequency_eV": 3.67, "resistivity_times_mean_free_path_along_best_axis_1e-16_ohm_m2": 19.2, "resistivity_times_mean_free_path_along_worst_axis_1e-16_ohm_m2": 38.3}, "structure": {"cell": {"a": 5.32, "b": 7.594, "c": 16.227}, "sites": [["Sr", "4g", 0, 0.2616, 0], ["Sr", "8l", 0, 0.244, 0.3385], ["Au", "2b", 0, 0.5, 0.5], ["Au", "4i", 0, 0, 0.1659], ["Au", "4j", 0.5, 0, 0.3203], ["P", "2c", 0.5, 0.5, 0]], "relaxed_in": "r²SCAN", "starting_structure": "a guess, made by putting other elements into a known structure and scaling its cell"}, "ground_state": {"method": "r²SCAN", "program": "dft", "energy_above_hull_meV_per_atom": 67, "magnetic_order": "none"}, "notes_on_the_results": {"notes": ["The plasma frequency is 3.67 eV along b, 2.96 along a and 2.40 along c, with a root mean square of 3.06. On their own k-mesh, these sums have 0.48 states per eV and atom at the Fermi level.", "The resistivity times λ is 19.2 × 10⁻¹⁶ Ω m² along b, 25.6 along a and 38.3 along c, with a harmonic mean of 25.6."]}, "run_times": {"this_property": ["r²SCAN single point with band energies, 7 runs (12 atoms, 144 k-points): from 9 s (bands at 48 k-points) to 38 s (bands at 766 k-points) on 16 vCPUs (AMD EPYC), summing to 3.1 min.", "BoltzTraP2, band interpolation and Boltzmann transport, 4 runs (12 atoms, 5 bands): from 2 s (48 irreducible k-points) to 5 s (766 irreducible k-points) on 4 vCPUs (Intel Xeon), summing to 13 s.", "Together these used 50 vCPU-minutes."]}}